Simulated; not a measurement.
{"formula": "SmGdV2O8", "space_group": "I-4m2", "property": "effective masses", "method": {"name": "r²SCAN without spin–orbit coupling or phonons, as the bare bands' conductivity masses, averaged over each edge's carriers at 300 K", "program": "Our DFT code and BoltzTraP2 26.3.1", "known_error": "We have no test on magnets or on bands as narrow as its holes', whose masses depend strongly on the functional, and whose real carriers often hop as small polarons."}, "notes": ["A carrier's mass is the harmonic mean over directions.", "The distance to the next band is the least at one k-point, among the states within 0.1 eV of the edge.", "A density-of-states mass is that of one band with both spins which would hold as many carriers.", "Spin–orbit coupling on its heavy atoms can change the masses markedly.", "Real 4f levels, which are left out, can lie within the gap, and then take the place of a band edge.", "The moments are held in their order, which a real crystal may have lost at 300 K. Another order, even of nearly the same energy, can halve or double a heavy mass.", "The remaining notes are on the crystal's structure and ground state.", "Sm is calculated as trivalent, with its 4f electrons held in the core, so their moment and levels are left out. Its PAW file is pslibrary's, regenerated with an added f projector that was set by agreement with VASP.", "Sm's empty 4f level may really lie below the conduction band, and narrow the gap.", "The gap in r²SCAN is usually too narrow, unless a real 4f level lies inside it.", "r²SCAN can choose the wrong magnetic order, or give one to a crystal that really has none."], "caution": "The crystal's structure or ground state is in some doubt; see the notes after the results.", "values": {"electron_mass_mₑ": 1.2, "electron_masses_by_direction_mₑ": {"in the ab plane": 1.3, "along c": 0.96}, "electron_density_of_states_mass_mₑ": 0.77, "effective_density_of_conduction_states_at_300_K_per_cm3": 1.7e+19, "conduction_bottom_at": "Γ", "distance_to_the_next_conduction_band_of_its_spin_eV": 0.67, "distance_to_the_conduction_bottom_of_the_other_spin_eV": 0.06, "hole_mass_mₑ": 4.6, "hole_masses_by_direction_mₑ": {"in the ab plane": 3.8, "along c": 7.7}, "hole_density_of_states_mass_mₑ": 6.7, "effective_density_of_valence_states_at_300_K_per_cm3": 4.3e+20, "valence_top_at": "Γ", "distance_to_the_next_valence_band_of_its_spin_eV": 0.0, "distance_to_the_valence_top_of_the_other_spin_eV": 0.01}, "structure": {"cell": {"a": 7.243, "c": 6.354}, "sites": [["Sm", "2a", 0, 0, 0], ["Gd", "2c", 0, 0.5, 0.25], ["V", "2b", 0, 0, 0.5], ["V", "2d", 0, 0.5, 0.75], ["O", "8i", 0.1824, 0, 0.6706], ["O", "8i", 0.319, 0, 0.0779]], "relaxed_in": "r²SCAN", "starting_structure": "a guess, made by putting other elements into another crystal's structure, and relaxing or resizing it with learned potentials"}, "ground_state": {"method": "r²SCAN", "program": "our DFT code", "energy_above_hull_meV_per_atom": 0, "magnetic_order_without_the_4f_moments_of_Sm": "ferromagnetic", "kind_of_order_is_decided_in_this_method": false}, "notes_on_the_results": {"notes": ["The remaining notes are on the crystal's structure and ground state.", "The magnetic order is undecided, since the lowest states are too close to rank with confidence."]}, "run_times": {"this_property": ["Our DFT code, r²SCAN single point with band energies, 6 runs (12 atoms, 256 k-points, spin-polarised): from 13 s (bands at 25 k-points) to 69 s (bands at 255 k-points) on 16 vCPUs (Intel Xeon), summing to 4.3 min.", "BoltzTraP2, band interpolation and Boltzmann transport (12 atoms, 14 bands, 516 irreducible k-points): 25 s on 4 vCPUs (Intel Xeon).", "Together these used 71 vCPU-minutes."]}}